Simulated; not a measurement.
{"property": "segregation of a dopant, solute or vacancy to a planar fault", "host": "SiC", "host_structure": "4H", "fault": "stacking fault (4,1) on (0 0 0 1)", "guest": "interstitial H, at a charge of +1", "series": ["Interstitials at the stacking fault (4,1) on (0 0 0 1) in 4H-SiC"], "definition": "A segregation energy is that of the cell with the guest at a site, less that with it at the reference, 9.1 Å from the fault's middle. A negative one means that the fault binds the guest. The fault's numbers are Zhdanov's, counted towards the Si face. The cell has a uniform background of opposite charge, and no free carriers. The record is for this charge alone, which needn't be the stable one. The fault is polar: in r²SCAN an electron's potential energy steps by −0.068 eV across it, as the height rises towards the cation face. So a positive guest lies 0.068 eV higher anywhere above the fault, until free carriers screen the step. Its energies are shifted to count from the crystal on the other side, with the repeated cell's own field taken out. Every method takes r²SCAN's step, so they agree more than they otherwise would. ", "method": "r²SCAN in VASP 6.6.1, with plane waves and PAW, in a fixed periodic cell of 216 sites, in which the faults lie 23 Å apart and the guest 10.7 Å from its images. The learned potential PET-MAD, which knows no charge, relaxed 37 starts, in the empty spheres and bonds near the fault and far from it. r²SCAN relaxed every atom from 20 starts, among them the potential's lowest forms, shaken and without symmetry. It took the PAW files C, Si and H, and our own optimiser moved the atoms. Any Bader charges are critic2's, on VASP's grid, and any moments are within the PAW spheres. The plane waves had a cutoff of 500 eV, with Gaussian smearing of 0.01 eV, and energies are taken to zero width. The k-mesh was 2×2×1, shifted off Γ. Each final structure was run with and without spin, unless it had closed shells and a gap of over 0.4 eV, and the lower state kept. HSE06 and PBEsol repeated the main sites as single points on r²SCAN's structures, at 500 and 500 eV. The structures were scaled by 1.001 for PBEsol, which brings the pure host to that functional's own volume. HSE06 began from r²SCAN's spin, at the one k-point (¼, ¼, ¼) and with a coarser grid for the orbitals, and its energies add r²SCAN's change from those to its own mesh and grid. There is no spin–orbit coupling, and no vibration or temperature. Neighbours are listed out to 2.30 Å, or to 1.22 times the nearest one's distance if that is more. The clean fault's and the perfect crystal's values are from smaller cells, with their own meshes and cutoffs. VASP's warning BRMIX is harmless where it comes from starting a charged cell with neutral atoms' densities.", "known_errors": "No segregation energy has been checked against a measurement. Wider or longer cells moved ten guests' energies by 0.003 eV (3%) on average, and at most by 0.019. A search with about three times the starts, and harder shakes, changed one of 32 cases drawn at random by over 0.01 eV: an interstitial H, by 0.08. None of those guests had a lone pair. Any checks and tests that are quoted were made in another program, our DFT code, on like cells. On 33 cases in semiconductors, the two programs' segregation energies differed on average by 0.005 eV (2%) in r²SCAN and 0.004 (2%) in HSE06, and at most by 0.04 of 1.5 eV.", "segregation_energy_on_the_lowest_site_found_near_the_fault's_middle_eV": {"r2SCAN": 0.003, "HSE06": 0.004, "PBEsol": 0.015}, "agreement": "A method is within 0.01 of zero, so the sign is unsure. They span 0.012, or 164% of their mean size.", "sites": [{"height_ang": 0.82, "segregation_energy_eV": {"r2SCAN": 0.116}, "r2SCAN": {"neighbours_ang": "1 C at 1.112, 1 Si at 1.805, 1 Si at 2.009, 1 Si at 2.083, 1 C at 2.094, 1 C at 2.294", "bader_charge_e": 0.1, "gap_on_a_mesh_that_misses_the_band_edges_eV": 2.21}}, {"height_ang": -0.97, "segregation_energy_eV": {"r2SCAN": 0.078}, "r2SCAN": {"neighbours_ang": "1 C at 1.114, 1 Si at 1.735, 1 C at 2.052, 1 Si at 2.072, 1 Si at 2.116", "bader_charge_e": 0.0, "gap_on_a_mesh_that_misses_the_band_edges_eV": 2.24}}, {"height_ang": 1.57, "segregation_energy_eV": {"r2SCAN": 0.141}, "r2SCAN": {"neighbours_ang": "1 C at 1.114, 1 Si at 1.753, 1 C at 2.057, 1 Si at 2.064, 1 Si at 2.108", "bader_charge_e": 0.1, "gap_on_a_mesh_that_misses_the_band_edges_eV": 2.25}}, {"height_ang": -1.71, "segregation_energy_eV": {"r2SCAN": 0.059, "HSE06": 0.056, "PBEsol": 0.035}, "r2SCAN": {"neighbours_ang": "1 C at 1.113, 1 Si at 1.808, 1 Si at 1.965, 1 C at 2.102, 1 Si at 2.125, 1 C at 2.257", "bader_charge_e": 0.1, "gap_on_a_mesh_that_misses_the_band_edges_eV": 2.24}}, {"height_ang": -3.52, "segregation_energy_eV": {"r2SCAN": 0.003, "HSE06": 0.004, "PBEsol": 0.015}, "r2SCAN": {"neighbours_ang": "1 C at 1.114, 1 Si at 1.708, 1 C at 2.046, 1 Si at 2.109, 1 Si at 2.131", "bader_charge_e": -0.1, "gap_on_a_mesh_that_misses_the_band_edges_eV": 2.34}}, {"height_ang": -4.22, "segregation_energy_eV": {"r2SCAN": 0.031}, "r2SCAN": {"neighbours_ang": "1 C at 1.114, 1 Si at 1.795, 1 Si at 1.984, 1 C at 2.089, 1 Si at 2.118, 1 C at 2.275", "bader_charge_e": 0.1, "gap_on_a_mesh_that_misses_the_band_edges_eV": 2.36}}, {"height_ang": 4.57, "segregation_energy_eV": {"r2SCAN": 0.129}, "r2SCAN": {"neighbours_ang": "1 C at 1.112, 1 Si at 1.830, 1 Si at 1.917, 1 C at 2.119, 1 Si at 2.177, 1 C at 2.205", "bader_charge_e": 0.1, "gap_on_a_mesh_that_misses_the_band_edges_eV": 2.41}}, {"height_ang": 8.35, "segregation_energy_eV": {"r2SCAN": 0.096}, "r2SCAN": {"neighbours_ang": "1 C at 1.115, 1 Si at 1.841, 1 Si at 1.854, 1 C at 2.153, 1 C at 2.166, 1 Si at 2.207", "bader_charge_e": 0.1, "gap_on_a_mesh_that_misses_the_band_edges_eV": 2.52}}, {"height_ang": -8.52, "segregation_energy_eV": {"r2SCAN": 0.002}, "r2SCAN": {"neighbours_ang": "1 C at 1.114, 1 Si at 1.741, 1 C at 2.047, 1 Si at 2.086, 1 Si at 2.111", "bader_charge_e": 0.0, "gap_on_a_mesh_that_misses_the_band_edges_eV": 2.57}}, {"height_ang": 9.09, "role": "the reference", "stands_at_eV": 0.068, "r2SCAN": {"neighbours_ang": "1 C at 1.114, 1 Si at 1.730, 1 C at 2.045, 1 Si at 2.096, 1 Si at 2.117", "bader_charge_e": 0.0, "gap_on_a_mesh_that_misses_the_band_edges_eV": 2.57}}, {"height_ang": -10.52, "segregation_energy_eV": {"r2SCAN": 0.009}, "r2SCAN": {"neighbours_ang": "1 C at 1.112, 1 Si at 1.831, 1 Si at 1.902, 1 C at 2.126, 1 Si at 2.185, 1 C at 2.196", "bader_charge_e": 0.1, "gap_on_a_mesh_that_misses_the_band_edges_eV": 2.61}}], "clean_fault_r2SCAN": {"energy_mJ_per_m2": 15.2, "expansion_along_the_normal_ang": -0.001, "volume_for_each_site_ang3": 10.31}, "perfect_crystal_r2SCAN": {"space_group": "P6_3mc (186)", "unstrained_cell_to_which_the_indices_refer": {"a_ang": 3.076, "b_ang": 3.076, "c_ang": 10.071, "alpha": 90.0, "beta": 90.0, "gamma": 120.0}, "bulk_modulus_at_fixed_shape_and_sites_GPa": 228, "unstrained_gap_on_its_own_denser_mesh_eV": 2.61}, "structures_r2SCAN": {"about": "The atoms are those nearest the guest, in Å from it, with z along the fault's normal.", "cell_ang": [[9.228, -5.328, 0.0], [0.0, 10.655, 0.0], [0.0, 0.0, 22.658]], "at_a_height_of_-3.52_ang": ["H 0.000 0.000 0.000", "C 0.017 -0.806 0.768", "Si 0.018 -0.923 -1.437", "C 0.017 0.902 -1.836", "Si -1.586 0.051 1.389", "Si 1.618 0.051 1.386", "C -1.523 1.797 0.695", "C 1.556 1.798 0.694", "Si -1.535 1.798 -1.201", "Si 1.568 1.798 -1.201", "Si 0.016 -2.659 1.300", "C -1.543 -1.773 -1.841", "Si 0.017 2.694 1.328", "C 1.578 -1.773 -1.841", "C -3.063 -0.862 0.695", "C 3.096 -0.861 0.695", "Si -3.069 -0.859 -1.195", "Si 3.103 -0.858 -1.195"], "at_the_reference": ["H 0.000 0.000 0.000", "C 0.017 -0.850 0.719", "Si 0.018 -0.968 -1.434", "C 0.017 0.855 -1.857", "Si -1.590 0.005 1.366", "Si 1.621 0.005 1.363", "C -1.523 1.752 0.670", "C 1.556 1.753 0.670", "Si -1.535 1.754 -1.226", "Si 1.568 1.754 -1.226", "Si 0.017 2.649 1.310", "Si 0.015 -2.703 1.278", "C -1.542 -1.817 -1.865", "C 1.577 -1.817 -1.865", "C -3.065 -0.906 0.669", "C 3.098 -0.906 0.668", "Si -3.068 -0.903 -1.222", "Si 3.103 -0.903 -1.222"]}, "run_times": ["r²SCAN relaxation of the perfect crystal, in VASP (8 atoms): 614 s on 16 vCPUs (AMD EPYC).", "r²SCAN relaxation of a fault, with single points of it and of the perfect crystal, in VASP, 2 runs (18 to 42 atoms): 239 to 619 s each on 32 vCPUs (AMD EPYC, Intel Xeon).", "a search of a guest's sites and forms on the learned potential PET-MAD (216 atoms): 323 s on 16 vCPUs (AMD EPYC).", "r²SCAN runs of the wide cell without a guest, in VASP, 2 runs (216 atoms): 301 to 3,154 s each on 32 vCPUs (AMD EPYC, Intel Xeon).", "r²SCAN relaxation and single point of a guest at one site, in VASP, 20 runs (217 atoms): 2,616 to 7,994 s each on 32 vCPUs (AMD EPYC, Intel Xeon).", "HSE06 single points on r²SCAN's structures, in VASP, 3 runs (217 atoms): 1,014 to 1,141 s each on 32 vCPUs (AMD EPYC).", "PBEsol search for the perfect crystal's volume, in VASP (8 atoms): 41 s on 16 vCPUs (AMD EPYC).", "PBEsol single points on r²SCAN's structures, in VASP, 3 runs (217 atoms): 223 to 272 s each on 32 vCPUs (AMD EPYC, Intel Xeon)."]}